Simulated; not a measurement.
{"property": "how strain changes a point defect's energies", "host": "zinc-blende GaP", "formula": "GaP", "defect": "Rh on a site of Ga", "symbol": "Rh_Ga", "method": "Plane-wave PAW DFT, in a supercell of 256 sites with one k-point away from Γ, Gaussian smearing of 0.01 eV and no symmetry, at 0 K and without vibrations, dispersion or spin–orbit coupling. Each charge starts from its own lowest site, structure and spin, which a search of many sites, rebonded shapes and random moves had found in r²SCAN and HSE06, without strain. Other low shapes or spins were tried again here, and any that came lower was taken. HSE06 relaxed the atoms to 0.005 eV/Å without strain, and to 0.01 at each strain of the series. DD-r²SCAN and r²SCAN each moved the atoms again, without strain. Each method has its own lattice and elastic constants, and its cutoff's middle is 390 eV in HSE06, 450 eV in DD-r²SCAN and 450 eV in r²SCAN. DD-r²SCAN is a dielectric-dependent global hybrid on r²SCAN, whose 10.7% of exact exchange is the inverse of r²SCAN's optical permittivity. G₀W₀ gives only the slope of the host's gap, on r²SCAN's orbitals and lattice and among 6×6×6 k-points. Each relaxed cell was searched for lower electronic states, with an open shell's net spin held. A strained one starts from the unstrained structure and magnetic order, so another form may come lower under strain. Dipoles come from the stress less the perfect supercell's, averaged over the defect's own symmetry. Charged formation energies have Kumagai and Oba's correction, with r²SCAN's static permittivity and its slope in the strain. Their dipoles take the band edge's own slope, in place of the program's estimated offset.", "known_error": "Against measurements, and as a share of their mean size, HSE06 missed the volumes of 12 dopants in Si, Ge, GaAs and diamond by 20% on average, the pressure shifts of 16 levels in Si, Ge, GaAs and InP by 19%, and the traceless dipoles of 6 defects in Si and diamond by 26%, with every clear sign right. Most of those levels' shifts are largely the band's own. No other host was checked, and so no oxide or nitride.", "definitions": "Strain and stress are positive in tension. The conventional cell's a lies along x and its b in the plane of x and y, and tensors are listed as xx, yy, zz, yz, xz and xy. The elastic dipole is minus the formation energy's slope in the strain, with the atoms' chemical potentials fixed. The relaxation volume is that energy's slope in the pressure, where 1 Å³ is 6.24 meV/GPa. It's the crystal's change of volume at a fixed number of sites. An atom's listed neighbours are only its nearest, and may leave out bonds that are over about a tenth longer. A charged defect's values depend on where its electrons go, and have the Fermi level tied to the valence band's top unless they name the conduction band. Where a strain splits either edge, dipoles and slopes take its mean, while the series takes the highest valence state and the lowest conduction one. Under biaxial strain the crystal is a film on the named plane with a free face, and under uniaxial stress a bar along the named direction with free sides, both by linear elasticity. Slopes are for the printed orientation under each equivalent plane or direction. The series takes at each sign the one that lowers the energy most, as if the defect could turn. Each charge is oriented and turned by itself, so the difference of two charges' printed slopes needn't be a level's.", "notes": ["At the charge 0: Another spin lay close in the search, so the spin is uncertain.", "At the charge -1: Another spin lay close in the search, so the spin is uncertain.", "By the search it can also take the charge -2 and +2, at which it wasn't strained."], "host_crystal": {"space_group": "F-43m", "a_b_c_Å": {"HSE06": [5.465, 5.465, 5.465], "DD-r²SCAN": [5.444, 5.444, 5.444], "r²SCAN": [5.452, 5.452, 5.452]}, "volume_per_atom_Å3": {"HSE06": 20.4, "DD-r²SCAN": 20.17, "r²SCAN": 20.26}, "bulk_modulus_GPa": {"HSE06": 88, "DD-r²SCAN": 91, "r²SCAN": 88}, "elastic_constants_in_HSE06_GPa": {"C11": 142, "C12": 61, "C44": 72}, "band_gap_eV": {"HSE06": 2.27, "DD-r²SCAN": 2.35, "r²SCAN": 1.85}, "gap_under_pressure_meV_per_GPa": {"HSE06": -20.1, "DD-r²SCAN": -17.8, "r²SCAN": -19.1, "G₀W₀": -13.3}, "dipole_to_add_per_unit_charge_for_the_conduction_band_in_HSE06_eV": [-1.8, -1.8, -1.8, 0.0, 0.0, 0.0]}, "states": [{"charge": 1, "net_spin_μB": 1, "structure_in_HSE06": {"point_group_within_0.04_Å": "mm2", "in_words": "One Rh has 4 P at 2.28 to 2.29 Å, and lies on a site of Ga, which in the perfect crystal has 4 neighbours at a mean 2.37 Å. The largest moments, in μB, are 0.37 on Rh, 0.13 on P and 0.13 on P.", "nearest_atoms_Å": ["Rh 0.00 0.00 0.00", "P 1.28 -1.38 1.28", "P -1.28 -1.38 -1.28", "P -1.39 1.18 1.39", "P 1.39 1.18 -1.39"]}, "Bader_charges_and_volumes_in_HSE06": "Rh -0.05 e and 20.3 Å³; the perfect host's Ga +0.97 e and 14.6 Å³; the perfect host's P -0.97 e and 26.2 Å³", "elastic_dipole_eV": {"HSE06": [-1.0, -4.0, -1.0, 0.0, -3.5, 0.0], "DD-r²SCAN": [-0.8, -3.9, -0.8, 0.0, -3.5, 0.0], "r²SCAN": [-0.7, -3.6, -0.7, 0.0, -3.4, 0.0]}, "relaxation_volume_Å3": {"HSE06": -3.6, "DD-r²SCAN": -3.3, "r²SCAN": -3.1}, "relaxation_volume_with_the_Fermi_level_at_the_conduction_band_Å3": {"HSE06": -6.8, "DD-r²SCAN": -6.1, "r²SCAN": -6.2}, "slopes_of_the_formation_energy": {"meV_per_%_of_biaxial_strain": {"(0 0 1), (1 0 0)": {"HSE06": 41, "DD-r²SCAN": 40, "r²SCAN": 37}, "(0 1 0)": {"HSE06": -15, "DD-r²SCAN": -16, "r²SCAN": -16}}, "meV_per_%_of_strain_under_uniaxial_stress": {"[1 1 0], [1 -1 0], [0 1 1], [0 1 -1]": {"HSE06": 20, "DD-r²SCAN": 20, "r²SCAN": 18}, "[1 0 -1]": {"HSE06": -43, "DD-r²SCAN": -44, "r²SCAN": -43}, "[1 0 1]": {"HSE06": 29, "DD-r²SCAN": 28, "r²SCAN": 27}}}}, {"charge": 0, "net_spin_μB": 0, "structure_in_HSE06": {"point_group_within_0.04_Å": "mm2", "in_words": "One Rh has 4 P at 2.29 Å, and lies 0.25 Å from a site of Ga, which in the perfect crystal has 4 neighbours at a mean 2.37 Å.", "nearest_atoms_Å": ["Rh 0.00 0.00 0.00", "P 1.23 -1.48 1.23", "P -1.47 0.96 1.47", "P -1.23 -1.48 -1.23", "P 1.47 0.96 -1.47"]}, "Bader_charges_and_volumes_in_HSE06": "Rh -0.04 e and 20.0 Å³", "elastic_dipole_eV": {"HSE06": [-1.2, -7.9, -1.2, 0.0, -7.3, 0.0], "DD-r²SCAN": [-0.9, -7.7, -0.9, 0.0, -7.4, 0.0], "r²SCAN": [-0.8, -7.3, -0.8, 0.0, -7.1, 0.0]}, "relaxation_volume_Å3": {"HSE06": -6.2, "DD-r²SCAN": -5.6, "r²SCAN": -5.4}, "slopes_of_the_formation_energy": {"meV_per_%_of_biaxial_strain": {"(0 0 1), (1 0 0)": {"HSE06": 80, "DD-r²SCAN": 78, "r²SCAN": 74}, "(0 1 0)": {"HSE06": -44, "DD-r²SCAN": -47, "r²SCAN": -46}}, "meV_per_%_of_strain_under_uniaxial_stress": {"[1 1 0], [1 -1 0], [0 1 1], [0 1 -1]": {"HSE06": 39, "DD-r²SCAN": 38, "r²SCAN": 36}, "[1 0 -1]": {"HSE06": -96, "DD-r²SCAN": -98, "r²SCAN": -95}, "[1 0 1]": {"HSE06": 53, "DD-r²SCAN": 52, "r²SCAN": 50}}}}, {"charge": -1, "net_spin_μB": 3, "structure_in_HSE06": {"point_group_within_0.04_Å": "-43m", "in_words": "One Rh has 4 P at 2.33 Å, and lies on a site of Ga, which in the perfect crystal has 4 neighbours at a mean 2.37 Å. The largest moments, in μB, are 1.45 on Rh, 0.19 on P, 0.19 on P and 0.19 on P.", "nearest_atoms_Å": ["Rh 0.00 0.00 0.00", "P 1.34 -1.34 1.34", "P -1.34 1.34 1.34", "P -1.34 -1.34 -1.34", "P 1.34 1.34 -1.34"]}, "Bader_charges_and_volumes_in_HSE06": "Rh +0.04 e and 20.8 Å³", "elastic_dipole_eV": {"HSE06": [-1.3, -1.3, -1.3, 0.0, 0.0, 0.0], "DD-r²SCAN": [-1.2, -1.2, -1.2, 0.0, 0.0, 0.0], "r²SCAN": [-1.4, -1.4, -1.4, 0.0, 0.0, 0.0]}, "relaxation_volume_Å3": {"HSE06": -2.4, "DD-r²SCAN": -2.1, "r²SCAN": -2.6}, "relaxation_volume_with_the_Fermi_level_at_the_conduction_band_Å3": {"HSE06": 0.8, "DD-r²SCAN": 0.7, "r²SCAN": 0.4}, "slopes_of_the_formation_energy": {"meV_per_%_of_biaxial_strain": {"(0 0 1), (0 1 0), (1 0 0)": {"HSE06": 15, "DD-r²SCAN": 14, "r²SCAN": 17}}, "meV_per_%_of_strain_under_uniaxial_stress": {"[1 1 0], [1 -1 0], [1 0 -1], [0 1 1], [0 1 -1], [1 0 1]": {"HSE06": 7, "DD-r²SCAN": 7, "r²SCAN": 8}}}}], "levels": [{"transition": "(+1/0)", "above_the_valence_band_eV": {"HSE06": 0.51, "DD-r²SCAN": 0.59, "r²SCAN": 0.42}, "growth_of_its_distance_from_the_valence_band_meV_per_GPa": {"HSE06": -16, "DD-r²SCAN": -15, "r²SCAN": -14}, "growth_of_its_distance_from_the_conduction_band_meV_per_GPa": {"HSE06": -4, "DD-r²SCAN": -3, "r²SCAN": -5}}, {"transition": "(0/-1)", "above_the_valence_band_eV": {"HSE06": 0.92, "DD-r²SCAN": 0.9, "r²SCAN": 0.74}, "growth_of_its_distance_from_the_valence_band_meV_per_GPa": {"HSE06": 24, "DD-r²SCAN": 22, "r²SCAN": 17}, "growth_of_its_distance_from_the_conduction_band_meV_per_GPa": {"HSE06": -44, "DD-r²SCAN": -40, "r²SCAN": -36}}], "agreement_of_the_methods": "Each of the defect's volumes and slopes has 3 methods. Of the 21 that aren't close to zero, they agree on every sign, and their range is a median 10% of the largest size. They agree on the order of the charges' volumes.", "series_in_HSE06": {"hydrostatic_pressure": {"volume_change_%": [-1.5, 0.0, 1.5], "pressure_GPa": [1.36, 0.0, -1.27], "band_gap_eV": [2.246, 2.271, 2.295], "charge_+1": {"change_in_formation_energy_meV": [-31, 0, 30], "the_same_at_the_conduction_band_meV": [-56, 0, 54], "mean_distance_from_Rh_to_its_4_nearest_P_Å": [2.276, 2.284, 2.293]}, "charge_0": {"change_in_formation_energy_meV": [-52, 0, 50], "mean_distance_from_Rh_to_its_4_nearest_P_Å": [2.278, 2.287, 2.295]}, "charge_-1": {"change_in_formation_energy_meV": [-20, 0, 19], "mean_distance_from_Rh_to_its_4_nearest_P_Å": [2.318, 2.329, 2.341]}, "(+1/0)_above_the_valence_band_eV": [0.485, 0.507, 0.527], "(0/-1)_above_the_valence_band_eV": [0.952, 0.919, 0.888]}, "biaxial_strain_on_(0 0 1)_unless_another_is_named": {"strain_%": [-2.0, -1.0, 0.0, 1.0, 2.0], "stress_GPa": [-3.21, -1.55, 0.0, 1.46, 2.82], "volume_change_per_unit_strain": 1.14, "band_gap_eV": [2.046, 2.16, 2.271, 2.114, 1.959], "rise_of_the_valence_top_beyond_its_mean_slope_meV": [81, 38, 0, 71, 139], "what_spin–orbit_coupling_would_add_to_that_rise_meV": [0, 0, 0, -18, -24], "charge_+1": {"plane": ["(0 0 1)", "(0 0 1)", null, "(0 1 0)", "(0 1 0)"], "change_in_formation_energy_meV": [-89, -29, 0, 55, 105], "the_same_at_the_conduction_band_meV": [-314, -140, 0, -102, -207], "mean_distance_from_Rh_to_its_4_nearest_P_Å": [2.272, 2.278, 2.284, 2.291, 2.297]}, "charge_0": {"plane": ["(0 0 1)", "(0 0 1)", null, "(0 1 0)", "(0 1 0)"], "change_in_formation_energy_meV": [-242, -102, 0, -43, -85], "mean_distance_from_Rh_to_its_4_nearest_P_Å": [2.274, 2.28, 2.287, 2.293, 2.3]}, "charge_-1": {"change_in_formation_energy_meV": [-118, -55, 0, -58, -114], "mean_distance_from_Rh_to_its_4_nearest_P_Å": [2.313, 2.321, 2.329, 2.338, 2.347]}, "(+1/0)_above_the_valence_band_eV": [0.354, 0.434, 0.507, 0.409, 0.317], "(0/-1)_above_the_valence_band_eV": [1.042, 0.966, 0.919, 0.905, 0.89]}, "uniaxial_stress_along_[1 1 0]_unless_another_is_named": {"strain_%": [-1.0, 0.0, 1.0], "stress_GPa": [-1.5, 0.0, 1.44], "volume_change_per_unit_strain": 0.56, "band_gap_eV": [2.175, 2.271, 2.183], "rise_of_the_valence_top_beyond_its_mean_slope_meV": [60, 0, 34], "what_spin–orbit_coupling_would_add_to_that_rise_meV": [-17, 0, -6], "charge_+1": {"direction": ["[1 0 1]", null, "[1 0 -1]"], "change_in_formation_energy_meV": [29, 0, -9], "the_same_at_the_conduction_band_meV": [-67, 0, -97], "mean_distance_from_Rh_to_its_4_nearest_P_Å": [2.282, 2.284, 2.288]}, "charge_0": {"direction": ["[1 0 1]", null, "[1 0 -1]"], "change_in_formation_energy_meV": [-55, 0, -94], "mean_distance_from_Rh_to_its_4_nearest_P_Å": [2.284, 2.287, 2.29]}, "charge_-1": {"change_in_formation_energy_meV": [-68, 0, -28], "mean_distance_from_Rh_to_its_4_nearest_P_Å": [2.325, 2.329, 2.333]}, "(+1/0)_above_the_valence_band_eV": [0.422, 0.507, 0.422], "(0/-1)_above_the_valence_band_eV": [0.906, 0.919, 0.985]}}, "run_times": ["HSE06 relaxation and search for lower states of the perfect supercell, in the DFT code (256 atoms): 56 s on one H200.", "HSE06 relaxation and search for lower states, in the DFT code, 3 runs (256 atoms): 61 to 125 s each on one H100.", "HSE06 relaxations and searches for lower states under strain of the perfect supercell, in the DFT code, 5 runs (256 atoms): 92 to 179 s each on one H200.", "HSE06 relaxations and searches for lower states under strain of the perfect supercell, in the DFT code (256 atoms): 179 s on one H100.", "HSE06 relaxations and searches for lower states under strain, in the DFT code, 3 runs (256 atoms): 426 to 867 s each on one H100.", "r²SCAN relaxation and search for lower states of the perfect supercell, in the DFT code (256 atoms): 176 s on 32 vCPUs (AMD EPYC).", "r²SCAN relaxation, in the DFT code, 4 runs (256 atoms): 235 to 429 s each on 16 vCPUs (AMD EPYC 9755, Intel Xeon 6975P-C).", "HSE06 relaxation, in the DFT code, 4 runs (256 atoms): 29 to 33 s each on one H100.", "DD-r²SCAN relaxation and search for lower states of the perfect supercell, in the DFT code (256 atoms): 72 s on one H100.", "DD-r²SCAN relaxation and search for lower states, in the DFT code, 3 runs (256 atoms): 89 to 159 s each on one H100.", "r²SCAN relaxation and search for lower states, in the DFT code, 3 runs (256 atoms): 399 to 808 s each on 32 vCPUs (AMD EPYC 9755)."]}